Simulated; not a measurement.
{"property": "nucleation of a metal on a surface: a small cluster, flat against heaped", "metal": "Ir", "atoms": 3, "substrate": "hydroxylated α-Al₂O₃(0001), with 15.3 bridging OH per nm²", "series": ["Ir clusters on hydroxylated α-Al₂O₃(0001), with 15.3 bridging OH per nm², by the number of atoms", "Clusters of 3 atoms on hydroxylated α-Al₂O₃(0001), with 15.3 bridging OH per nm², by the metal", "Clusters of 3 Ir atoms, by the substrate"], "slab": "The slab was cut from the bulk crystal, with 4 Al–O₃–Al layers, of which the lowest is held. Each outer Al was replaced by three H. Its back is bare and relaxed. Its cell has 154 atoms.", "method": "Plane-wave PAW DFT, with a dipole correction, a 2×2 k-mesh and 0.03 eV of Gaussian smearing, from which the energies are extrapolated to none. r²SCAN+rVV10 (cutoff 570 eV) chose the structures. PBEsol (510 eV) and rev-vdW-DF2 (510 eV) relaxed those again wherever they give a value, with no wider search. All are on r²SCAN+rVV10's lattice. In the DFT code each final energy had a search for lower electronic states with collinear spins, which doesn't try every magnetic order. There is no spin–orbit, zero-point or thermal term, and no vibrations were calculated. The free atom is in each method's lowest state, which needn't be the real atom's.", "search": "The learned potentials PET-MAD-S v1.6.0 and PET-OMat-S v1.0.0 (with D3) and a third one relaxed 390 random, grown and altered starts, and any that split or came within 4.3 Å of its periodic image was dropped. r²SCAN+rVV10 at 450 eV on a 1×1 k-mesh shifted off Γ began to relax 21 of their low structures, and went on with 8, of which 4 had the full settings. A potential also chose some of the relaxations' steps, but every structure here ends on DFT's own forces (at most 0.06 eV/Å, or 0.08 in the other relaxed methods).", "definitions": "A cluster is heaped if an atom sits on top of others, or stands over 1.2 Å above one and clearly further from the slab, so an upright one counts. Any other is called flat, and can be tilted, puckered or even three-dimensional. Either may be a saddle. One under which a bond of the slab has parted counts apart, as reacted. Reactions, alloying and defects weren't searched for. But for their difference, the energies are of the lower of flat and heaped, and a positive binding is a gain.", "known_errors": "This method missed our own marks against measurements. In r²SCAN+rVV10, dimers' binding on metals had a median error of 47% (0.09 eV; always guessing the measured median gives 34%), too strong in 6 of 14, with the right sign in 10 of 11 changes over 0.1 eV. Lone atoms' binding, nearly all on metals, had a median error of 26% (0.53 eV; always guessing the measured median gives 15%), too strong in 21 of 26, with the right sign in 48 of 62 changes over 0.1 eV. Whether the flat cluster of six is the lower gave the observed wetting in 50 of 59 pairs, and wrongly said 'wets' in 9 and 'does not wet' in 0, while guessing that metals alone are wetted gets 50. No nitride, silica or passivated face was among these. A search of twice the effort from another seed, on 25 random pairs of this sort, ended over 0.1 eV lower for 8 of 129 structures and as much higher for 1 (by at most 1.2 eV, or 11% of that one's binding against free atoms). It found 6 forms that the first hadn't, and missed 3. With a denser mesh (and a metal one layer thicker) or a wider sheet, the binding per atom of 12 clusters of four against free atoms moved by at most 0.09 eV (2%). Heaped less flat moved by at most 0.11 eV (10% of its mean size), but for one case whose new search missed the lowest heap, by 2.0 eV.", "doubts": ["Some of these results are doubtful; see the notes after them."], "note": "Its flat form's atoms differ in height by 1.0 Å, so that form isn't a level layer.", "energies_eV": {"heaped less flat, for the whole cluster (positive if flat is lower)": {"r²SCAN+rVV10": -0.76, "PBEsol": -0.56, "rev-vdW-DF2": -0.51}, "binding per atom, against lone adatoms": {"r²SCAN+rVV10": 2.22, "PBEsol": 2.44, "rev-vdW-DF2": 2.23}, "binding of the last atom, against a lone adatom": {"r²SCAN+rVV10": 3.38, "PBEsol": 3.67, "rev-vdW-DF2": 3.28}, "energy per atom over the bulk metal": {"r²SCAN+rVV10": 3.96, "PBEsol": 4.19, "rev-vdW-DF2": 3.9}, "binding per atom, against free atoms": {"r²SCAN+rVV10": 3.62, "PBEsol": 4.18, "rev-vdW-DF2": 3.81}}, "agreement_on_the_sign": {"heaped less flat, for the whole cluster (positive if flat is lower)": "all 3 methods agree", "binding per atom, against lone adatoms": "all 3 methods agree"}, "structures_in_r²SCAN+rVV10": {"surface_cell_ang": [[12.58, 0.0], [-6.29, 10.89]], "flat": {"shape": "planar", "raised_atoms": 0, "distances_between_neighbours_ang": [2.25, 2.29], "each_atom's_nearest_in_the_slab_ang": ["O 2.12, H 2.33", "H 2.38", "O 2.17, H 2.42"], "heights_over_the_clean_slab's_highest_atom_but_H_ang": [2.08, 3.1, 2.15], "largest_move_of_a_slab_atom_but_H_ang": 0.11, "bader_charge_e": -0.13, "atoms'_Hirshfeld_moments_muB": [0.1, 1.3, 1.6], "moment_of_the_cell_muB": 3.0, "highest_filled_and_lowest_empty_level_on_the_mesh_from_the_vacuum_eV": [-4.9, -3.85], "binding_within_the_cluster_lifted_off_and_frozen_eV": 7.62, "binding_of_that_frozen_cluster_to_the_slab_eV": 2.48, "distance_to_its_periodic_image_ang": 9.2, "atoms_from_its_middle_ang": ["Ir 1.58 0.98 -0.37", "Ir -0.36 0.46 0.66", "Ir -1.22 -1.44 -0.29"], "nearest_slab_atoms_ang": ["O 2.12 1.43 -2.37", "O -1.46 -1.64 -2.44", "H -0.37 1.11 -1.63", "H -0.69 -1.04 -2.62", "H 1.38 -1.28 -1.59", "H -2.82 0.10 -1.59", "H 2.86 2.09 -2.40", "H 0.63 3.14 -1.59", "H 0.54 -3.38 -1.59", "O -0.50 1.00 -2.60", "H -3.96 -1.77 -1.59", "O 1.29 -1.20 -2.55", "H 4.14 -0.44 -1.58", "Al 2.47 -0.11 -3.38"]}, "heaped": {"shape": "planar", "raised_atoms": 1, "distances_between_neighbours_ang": [2.32, 2.32, 2.65], "each_atom's_nearest_in_the_slab_ang": ["H 2.16, O 2.23, H 2.44", "O 2.25, H 2.36, H 2.51, H 2.54", "H 3.49"], "heights_over_the_clean_slab's_highest_atom_but_H_ang": [2.14, 2.11, 4.03], "largest_move_of_a_slab_atom_but_H_ang": 0.18, "bader_charge_e": -0.07, "atoms'_Hirshfeld_moments_muB": [1.6, 1.6, 1.7], "moment_of_the_cell_muB": 5.0, "highest_filled_and_lowest_empty_level_on_the_mesh_from_the_vacuum_eV": [-4.42, -3.5], "binding_within_the_cluster_lifted_off_and_frozen_eV": 7.84, "binding_of_that_frozen_cluster_to_the_slab_eV": 3.02, "distance_to_its_periodic_image_ang": 10.1, "atoms_from_its_middle_ang": ["Ir 1.03 0.85 -0.62", "Ir -0.99 -0.87 -0.65", "Ir -0.04 0.02 1.27"], "nearest_slab_atoms_ang": ["H -0.62 1.23 -1.96", "O 1.80 1.51 -2.61", "O -1.66 -1.45 -2.72", "H -0.94 -0.85 -3.01", "H 1.18 -1.20 -1.94", "H -3.03 0.31 -1.91", "H 2.55 2.14 -2.56", "H 0.35 3.32 -1.90", "O -0.76 1.18 -2.93", "O 1.07 -1.07 -2.90", "H 0.33 -3.24 -1.91", "H 3.87 -0.25 -1.90", "Al 2.23 0.05 -3.70"]}}, "lone_adatom": {"binding_against_the_free_atom_eV": {"r²SCAN+rVV10": 1.4, "PBEsol": 1.75, "rev-vdW-DF2": 1.58}, "in_r²SCAN+rVV10": {"each_atom's_nearest_in_the_slab_ang": ["O 2.01"], "heights_over_the_clean_slab's_highest_atom_but_H_ang": [2.01], "largest_move_of_a_slab_atom_but_H_ang": 0.11, "bader_charge_e": -0.13, "atoms'_Hirshfeld_moments_muB": [1.0], "moment_of_the_cell_muB": 1.0, "highest_filled_and_lowest_empty_level_on_the_mesh_from_the_vacuum_eV": [-4.52, -3.16]}}, "free_atom's_unpaired_electrons": {"r²SCAN+rVV10": 3.0, "PBEsol": 3.0, "rev-vdW-DF2": 3.0, "HSE06+D3(BJ)": 3.0}, "bulk_metal_cohesive_energy_eV": {"r²SCAN+rVV10": 7.58, "PBEsol": 8.38, "rev-vdW-DF2": 7.71}, "clean_slab_in_r²SCAN+rVV10": {"band_edges_from_the_vacuum_on_a_3x3_mesh_through_Gamma_eV": [-5.57, -0.57]}, "other_runs": "Those of the lone adatom, the clean slab and the other references are in this pair's record of two atoms, and each smaller cluster's in its own.", "notes_on_the_results": {"doubts": ["The lone adatom is only metastable. A separate search found one that stretches or opens a bond of the surface, and is more strongly bound by 1.29 eV in PBEsol (43% of its binding), 1.54 eV in r²SCAN+rVV10 (52% of its binding) and 1.18 eV in rev-vdW-DF2 (43% of its binding)."]}, "run_times": ["relaxations with a learned potential, and not DFT, 4 runs (157 atoms): 1 to 24 s each on one shared H100.", "search for a cluster's structures on the learned potential PET-MAD-S v1.6.0 (157 atoms): 1,105 s on 8 vCPUs (AMD EPYC).", "search for a cluster's structures on the learned potential PET-OMat-S v1.0.0 (157 atoms): 1,842 s on 8 vCPUs (AMD EPYC).", "r²SCAN+rVV10 points of a first look at a cluster, in the DFT code, 11 runs (157 atoms): 199 to 592 s each on 8 vCPUs (AMD EPYC, Intel Xeon).", "r²SCAN+rVV10 points of a first look at a cluster (first steps chosen on PET-OMat-S v1.0.0, corrected to them), in the DFT code, 4 runs (157 atoms): 222 to 553 s each on 8 vCPUs (AMD EPYC, Intel Xeon).", "r²SCAN+rVV10 points of a first look at a cluster (first steps chosen on PET-MAD-S v1.6.0, corrected to them), in the DFT code, 6 runs (157 atoms): 208 to 829 s each on 8 vCPUs (AMD EPYC, Intel Xeon).", "r²SCAN+rVV10 points that relax a cluster, in the DFT code, 7 runs (157 atoms): 68 to 514 s each on 8 vCPUs (AMD EPYC, Intel Xeon).", "r²SCAN+rVV10 points that relax a cluster (first steps chosen on PET-MAD-S v1.6.0, corrected to them), in the DFT code (157 atoms): 83 s on 8 vCPUs (AMD EPYC).", "r²SCAN+rVV10 points that relax a cluster, with the search for lower states, in the DFT code, 3 runs (157 atoms): 1,161 to 2,637 s each on 16 vCPUs (AMD EPYC, Intel Xeon).", "r²SCAN+rVV10 points that relax a cluster, with the search for lower states (first steps chosen on PET-MAD-S v1.6.0, corrected to them), in the DFT code (157 atoms): 2,216 s on 16 vCPUs (AMD EPYC).", "PBEsol points that relax a cluster, with the search for lower states, in the DFT code (157 atoms): 386 s on 16 vCPUs (AMD EPYC).", "rev-vdW-DF2 points that relax a cluster, with the search for lower states, in the DFT code (157 atoms): 566 s on 16 vCPUs (Intel Xeon).", "r²SCAN+rVV10 single points of a cluster lifted off its slab, with the search for lower states, in the DFT code, 2 runs (3 atoms): 425 to 476 s each on 8 vCPUs (Intel Xeon).", "PBEsol points that relax a cluster, with the search for lower states (first steps chosen on PET-MAD-S v1.6.0, corrected to them), in the DFT code (157 atoms): 724 s on 16 vCPUs (AMD EPYC).", "rev-vdW-DF2 points that relax a cluster, with the search for lower states (first steps chosen on PET-MAD-S v1.6.0, corrected to them), in the DFT code (157 atoms): 1,714 s on 16 vCPUs (Intel Xeon)."]}